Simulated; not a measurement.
{"series": "Adsorption of the hydrides of Si, P, S and Cl on α-cristobalite SiO₂(101) with 4.9 Cl per nm²", "what_changes": "the element", "about": "These values are gathered from the members' own records, and the series may have further members that aren't given here. A pair of members is compared in the methods that have both. The methods disagree on it if two put it in opposite orders, each by more than any stated margin, and it's otherwise too close to tell if one is within that margin. Signs are counted likewise. A percentage is null where the mean size is within the margin. Agreement between methods doesn't show that they're right.", "quantities": [{"quantity": "adsorption energy, in eV", "methods_and_checks": ["Plane-wave PAW DFT, with one adsorbate in a periodic slab's cell. A learned potential proposed the poses, r²SCAN+rVV10 relaxed the best, and the other functionals took its lowest structure, which they relaxed again on metals and left as it was elsewhere, so another form may be lower in them. Each value is for the lowest structure found in which the adsorbate stays whole, counted from the clean slab and the free adsorbate, and is negative for binding. A member that reacted in every start, or in effect in its lowest structure, is missing. Reactions weren't searched for and no barrier was calculated, so a member with no remark on a lower product may be only metastable too. Members can also differ in their cell, as each one's coverage shows, and unlike surfaces in their slab's thickness and in how fully they're ended."], "members": [{"member": "SiH4", "note": "0.6 per nm²; no bond to the surface; its class is unchecked against measurements", "r²SCAN+rVV10": -0.22, "rev-vdW-DF2": -0.19, "RPBE-D3": -0.19, "HSE06-D3": -0.28, "ωB97M-V": -0.26}, {"member": "PH3", "note": "0.6 per nm²; no bond to the surface; its class is unchecked against measurements", "r²SCAN+rVV10": -0.22, "rev-vdW-DF2": -0.19, "RPBE-D3": -0.18, "HSE06-D3": -0.28, "ωB97M-V": -0.26}, {"member": "H2S", "note": "0.6 per nm²; no bond to the surface; its class is unchecked against measurements", "r²SCAN+rVV10": -0.22, "rev-vdW-DF2": -0.18, "RPBE-D3": -0.18, "HSE06-D3": -0.25, "ωB97M-V": -0.24}, {"member": "HCl", "note": "0.6 per nm²; hydrogen-bonded; its class is unchecked against measurements", "r²SCAN+rVV10": -0.19, "rev-vdW-DF2": -0.15, "RPBE-D3": -0.14, "HSE06-D3": -0.2, "ωB97M-V": -0.19}], "agreement": {"margin": 0.05, "all methods": {"on_each_member's_sign": {"agree": 4, "disagree": 0}, "on_each_pair's_order": {"agree": 0, "disagree": 0, "too_close_to_tell": 6}}, "rev-vdW-DF2 against r²SCAN+rVV10": {"on_each_member's_sign": {"agree": 4, "disagree": 0}, "on_each_pair's_order": {"agree": 0, "disagree": 0, "too_close_to_tell": 6}, "mean_difference": 0.035, "mean_absolute_difference_as_percent_of_the_mean_size": 16.5, "mean_absolute_difference_in_changes_between_members_as_percent_of_their_mean_size": null}, "RPBE-D3 against r²SCAN+rVV10": {"on_each_member's_sign": {"agree": 4, "disagree": 0}, "on_each_pair's_order": {"agree": 0, "disagree": 0, "too_close_to_tell": 6}, "mean_difference": 0.04, "mean_absolute_difference_as_percent_of_the_mean_size": 18.8, "mean_absolute_difference_in_changes_between_members_as_percent_of_their_mean_size": null}, "HSE06-D3 against r²SCAN+rVV10": {"on_each_member's_sign": {"agree": 4, "disagree": 0}, "on_each_pair's_order": {"agree": 0, "disagree": 0, "too_close_to_tell": 6}, "mean_difference": -0.04, "mean_absolute_difference_as_percent_of_the_mean_size": 18.8, "mean_absolute_difference_in_changes_between_members_as_percent_of_their_mean_size": null}, "ωB97M-V against r²SCAN+rVV10": {"on_each_member's_sign": {"agree": 4, "disagree": 0}, "on_each_pair's_order": {"agree": 0, "disagree": 0, "too_close_to_tell": 6}, "mean_difference": -0.025, "mean_absolute_difference_as_percent_of_the_mean_size": 11.8, "mean_absolute_difference_in_changes_between_members_as_percent_of_their_mean_size": null}}}]}